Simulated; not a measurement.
{"formula": "LaRhF7", "space_group": "P2_1/c", "property": "orbital make-up of the electronic states", "method": {"name": "r²SCAN, with Löwdin's projections of the states", "program": "our DFT code", "known_error": "In our tests on 61 crystals, our DFT code and VASP agreed within 0.05 eV on a centre and 1 point on a share nine times in ten, but another choice of orbitals often changes a share by 10 to 60% of itself, and typically moves a centre by 0.1 eV, or by 0.3 for an early metal's d and 0.7 for a metal's p."}, "notes": ["Our DFT code projects the states on free atoms' orbitals, made orthogonal by Löwdin's method, and our own script averages over energy, so counts and shares are approximate.", "A shell's centre is the mean energy of the middle 80% of its filled states, over all its element's atoms, and its marks are the means around their 10% and 90% points. Its count includes its share of the bonds, so a formally empty shell has one too.", "What a shell has below the lowest energy that is counted, as in the 2s bands of N, O and F, is left out, so its count can be short.", "Energies are from the valence-band top, and states are counted down to −12 eV. A shell may have gaps between its marks, so its centre is a mean and needn't be a level. Weight in a distant band can pull a mark far out, and the centre too.", "The shares of the highest filled and the lowest empty state are means over any states that are degenerate with them. Those within 0.3 eV can differ, since a flatter band nearby can outweigh that state.", "The rest of the states lies in shells that aren't named, such as most elements' outer s, or in no orbital, as between the atoms. Most metals' empty p shells aren't projected on, so their neighbours' counts and shares take in part of that weight.", "The d shell of La is wide enough to take in part of the neighbours' states, so its weight in the filled states can be too high.", "The f shell of La is empty in the free atom, so its count is mixed in from other states, and its weight in the filled states depends much on the projection.", "The remaining notes are on the crystal's structure and ground state.", "r²SCAN can choose the wrong magnetic order, or give one to a crystal that really has none."], "caution": "The crystal's structure or ground state is in some doubt; see the notes after the results.", "values": {"filled_shells": {"La 5d": {"electrons_per_atom": 0.9, "centre_eV": -3.91, "lower_mark_eV": -6.0, "upper_mark_eV": -2.2}, "La 4f": {"electrons_per_atom": 0.2, "centre_eV": -3.14, "lower_mark_eV": -5.2, "upper_mark_eV": -1.7}, "Rh 4d": {"electrons_per_atom": 6.6, "centre_eV": -3.24, "lower_mark_eV": -6.4, "upper_mark_eV": -0.1}, "F 2p": {"electrons_per_atom": 5.5, "centre_eV": -3.44, "lower_mark_eV": -5.6, "upper_mark_eV": -2.0}}, "shares_within_0.3_eV_of_the_valence_band_top_percent": {"Rh 4d": 61, "F 2p": 37, "La 5d": 1, "the rest": 1}, "shares_within_0.3_eV_of_the_conduction_band_bottom_percent": {"Rh 4d": 67, "F 2p": 31, "La 5d": 1, "the rest": 1}, "shares_of_the_highest_filled_state_percent": {"Rh 4d": 59, "F 2p": 39, "the rest": 1}, "shares_of_the_lowest_empty_state_percent": {"Rh 4d": 67, "F 2p": 31, "La 5d": 1, "the rest": 1}}, "structure": {"cell": {"a": 9.253, "b": 5.559, "c": 12.476, "beta": 118.54}, "sites": [["La", "4e", 0.1912, 0.246, 0.2663], ["Rh", "4e", 0.2727, 0.7452, 0.0429], ["F", "4e", 0.0403, 0.7421, 0.9522], ["F", "4e", 0.04, 0.6075, 0.7313], ["F", "4e", 0.2585, 0.5587, 0.1696], ["F", "4e", 0.2689, 0.0299, 0.125], ["F", "4e", 0.2809, 0.0431, 0.4638], ["F", "4e", 0.29, 0.5647, 0.4185], ["F", "4e", 0.4944, 0.2335, 0.3647]], "relaxed_in": "r²SCAN", "starting_structure": "a guess, made by putting other elements into another crystal's structure, and relaxing or resizing it with learned potentials"}, "ground_state": {"method": "r²SCAN", "program": "our DFT code", "energy_above_hull_meV_per_atom": 0, "magnetic_order": "antiferromagnetic"}, "notes_on_the_results": {"notes": ["The remaining notes are on the crystal's structure and ground state.", "Without a U, the gap in r²SCAN of a compound with moments on an open d shell can be several times too narrow.", "The ground state leaves out spin–orbit coupling, which is strong on Rh, and can change or remove the moments, and with them the order and any gap."]}, "run_times": {"this_property": ["Our DFT code, r²SCAN single point with density of states (36 atoms, 72 k-points, 350-point k-mesh for the density of states, spin-polarised): 7.5 min on 16 vCPUs (AMD EPYC)."]}}